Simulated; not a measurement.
{"property": "wetting of a surface by a metal: the energies of its first pseudomorphic layers", "metal": "Au", "substrate": "monolayer WS₂", "series": ["Whole layers on monolayer WS₂, by the metal", "Whole layers of Au, by the substrate"], "slab": "It's one free-standing layer. Its cell has 3 atoms.", "method": "Plane-wave PAW DFT, with a dipole correction, a 15×15 k-mesh and 0.15 eV of Gaussian smearing, from which the energies are extrapolated to none. r²SCAN+rVV10 (cutoff 450 eV) chose the structures. PBEsol (420 eV) and rev-vdW-DF2 (420 eV) relaxed those again wherever they give a value, with no wider search. Each of these has its own lattice constant. In the DFT code each final energy had a search for lower electronic states with collinear spins, which doesn't try every magnetic order. There is no spin–orbit, zero-point or thermal term, and no vibrations were calculated. The free atom is in each method's lowest state, which needn't be the real atom's.", "search": "Each layer has one atom in the face's smallest cell. It was relaxed from several symmetric places on each of the lowest stacks so far. Each method then relaxed the best again from a shifted start with no symmetry, while the other places may be saddles. Structures in which the metal tears the sheet weren't searched for, and can lie lower. The face's smallest cell allows nothing with a longer period, such as a slightly denser or looser layer, a dislocation, a ripple, or an alloy or antiferromagnetic order within a layer, any of which could lie lower. The clean face is unreconstructed too, which favours wetting where the real one reconstructs.", "definitions": "A layer's energy is the best stack's with it less the best without it, for each atom, over the unstrained bulk metal. If the first is negative, a whole layer is lower than large islands on this bare surface, so the metal wets it in equilibrium. If it's positive, this pseudomorphic layer alone doesn't wet.", "known_errors": "This method missed our own mark against measurements. In r²SCAN+rVV10 the first layer's sign gave the observed growth in 29 of 35 pairs, and wrongly said 'wets' in 1 and 'does not wet' in 5, while guessing that metals alone are wetted gets 29. Most of the latter misses are cobalt's. Real growth needn't be in equilibrium, and no nitride or carbide was among those pairs. On twelve of their own faces, metals' layers, which should be zero, were within 0.04 eV of it (about 1% of their cohesive energies). The smallest cell can hold a layer that isn't stable. ", "layers'_energies_over_the_bulk_metal_eV": {"layer 1": {"r²SCAN+rVV10": 1.22, "PBEsol": 1.17, "rev-vdW-DF2": 1.01}, "layer 2": {"r²SCAN+rVV10": 0.15, "PBEsol": 0.12, "rev-vdW-DF2": 0.16}, "layer 3": {"r²SCAN+rVV10": -0.05, "PBEsol": -0.04, "rev-vdW-DF2": -0.04}}, "agreement_on_the_sign": {"layer 1": "all 3 methods agree", "layer 2": "all 3 methods agree", "layer 3": "too close to tell, as a value is within 0.04 eV of zero"}, "first_layer's_change_of_the_surface_energy_J_per_m2": {"r²SCAN+rVV10": 2.25, "PBEsol": 2.19, "rev-vdW-DF2": 1.86}, "first_layer's_binding_against_free_atoms_eV": {"r²SCAN+rVV10": 2.59, "PBEsol": 2.56, "rev-vdW-DF2": 2.36}, "free_atom's_unpaired_electrons": {"r²SCAN+rVV10": 1.0, "PBEsol": 1.0, "rev-vdW-DF2": 1.0}, "bulk_metal_cohesive_energy_eV": {"r²SCAN+rVV10": 3.82, "PBEsol": 3.73, "rev-vdW-DF2": 3.37}, "in_r²SCAN+rVV10": {"surface_cell_ang": [[3.17, 0.0], [1.585, 2.745]], "bulk_metal": "fcc, with a = 4.101 Å", "principal_strains_of_the_layers_percent": {"against its own fcc (111)": [9.3, 9.3]}, "clean_slab": {"highest_filled_and_lowest_empty_level_on_the_mesh_from_the_vacuum_eV": [-5.95, -3.98]}, "with 1 layer": {"neighbours_beneath_from_the_first_layer_up": ["1 S at 2.78 Å, and straight above S at a depth of 2.78 Å"], "top_layer's_other_places_over_this_one_eV": {"2 S at 3.34 Å and 1 S at 3.71 Å": 0.03, "2 S at 3.44 Å and 1 S at 3.45 Å": 0.03}, "bader_charges_from_the_first_layer_up_e": [0.0], "Hirshfeld_moments_from_the_first_layer_up_muB": [0.0], "top_layer's_d_band_centre_within_-10_to_8_eV_of_the_Fermi_level_eV": -2.47, "work_function_eV": 6.1, "atoms_ang": ["S 1.587 0.914 1.911", "W 0.002 -0.001 3.476", "S 1.587 0.914 5.041", "Au 1.579 0.918 7.824"]}, "with 2 layers": {"neighbours_beneath_from_the_first_layer_up": ["1 S at 2.45 Å, and straight above S at a depth of 2.45 Å", "3 Au at 2.78 Å"], "bader_charges_from_the_first_layer_up_e": [0.06, -0.04], "Hirshfeld_moments_from_the_first_layer_up_muB": [0.0, 0.0], "top_layer's_d_band_centre_within_-10_to_8_eV_of_the_Fermi_level_eV": -3.43, "work_function_eV": 5.1, "atoms_ang": ["S 1.585 0.915 2.049", "W 0.000 0.000 3.614", "S 1.585 0.915 5.184", "Au 1.582 0.917 7.637", "Au 3.167 1.832 9.732"]}, "with 3 layers": {"neighbours_beneath_from_the_first_layer_up": ["1 S at 2.45 Å, and straight above S at a depth of 2.45 Å", "3 Au at 2.78 Å", "3 Au at 2.78 Å, and straight above W at a depth of 8.19 Å"], "bader_charges_from_the_first_layer_up_e": [0.02, 0.05, -0.05], "Hirshfeld_moments_from_the_first_layer_up_muB": [0.0, 0.0, 0.0], "top_layer's_d_band_centre_within_-10_to_8_eV_of_the_Fermi_level_eV": -3.46, "work_function_eV": 4.81, "atoms_ang": ["S 1.583 0.916 2.065", "W -0.002 0.000 3.630", "S 1.584 0.915 5.197", "Au 1.584 0.916 7.642", "Au 3.168 1.832 9.730", "Au 4.753 2.747 11.824"]}}, "run_times": ["r²SCAN+rVV10 scan of a sheet's lattice constant in the DFT code (3 atoms): 13 s on 8 vCPUs (AMD EPYC).", "r²SCAN+rVV10 relaxation of a clean slab (3 atoms): 20 s on 16 vCPUs (AMD EPYC).", "r²SCAN+rVV10 relaxation of whole layers, with the search for lower states, in the DFT code, 13 runs (4 to 6 atoms): 50 to 120 s each on 8 vCPUs (AMD EPYC).", "r²SCAN+rVV10 relaxation of whole layers from a shifted start, with no symmetry, in the DFT code, 3 runs (4 to 6 atoms): 15 to 20 s each on 8 vCPUs (AMD EPYC).", "PBEsol scan of a sheet's lattice constant in the DFT code (3 atoms): 12 s on 8 vCPUs (AMD EPYC).", "PBEsol relaxation of a clean slab (3 atoms): 4 s on 16 vCPUs (AMD EPYC).", "PBEsol relaxation of whole layers, with the search for lower states, in the DFT code, 3 runs (4 to 6 atoms): 23 to 46 s each on 8 vCPUs (AMD EPYC).", "PBEsol relaxation of whole layers from a shifted start, with no symmetry, in the DFT code, 3 runs (4 to 6 atoms): 11 to 22 s each on 8 vCPUs (AMD EPYC).", "rev-vdW-DF2 scan of a sheet's lattice constant in the DFT code (3 atoms): 23 s on 8 vCPUs (AMD EPYC).", "rev-vdW-DF2 relaxation of a clean slab (3 atoms): 4 s on 16 vCPUs (AMD EPYC).", "rev-vdW-DF2 relaxation of whole layers, with the search for lower states, in the DFT code, 3 runs (4 to 6 atoms): 36 to 63 s each on 8 vCPUs (AMD EPYC, Intel Xeon).", "rev-vdW-DF2 relaxation of whole layers from a shifted start, with no symmetry, in the DFT code, 3 runs (4 to 6 atoms): 15 to 20 s each on 8 vCPUs (AMD EPYC).", "r²SCAN+rVV10 single point of a clean slab, with the search for lower states, in the DFT code (3 atoms): 15 s on 16 vCPUs (AMD EPYC).", "r²SCAN+rVV10 states of a free atom in the DFT code (1 atoms): 21 s on 8 vCPUs (AMD EPYC).", "r²SCAN+rVV10 relaxation of a bulk metal in the DFT code (1 atoms): 8 s on 8 vCPUs (AMD EPYC).", "PBEsol single point of a clean slab, with the search for lower states, in the DFT code (3 atoms): 9 s on 16 vCPUs (AMD EPYC).", "PBEsol states of a free atom in the DFT code (1 atoms): 10 s on 8 vCPUs (AMD EPYC).", "PBEsol relaxation of a bulk metal in the DFT code (1 atoms): 7 s on 8 vCPUs (AMD EPYC).", "rev-vdW-DF2 single point of a clean slab, with the search for lower states, in the DFT code (3 atoms): 11 s on 16 vCPUs (AMD EPYC).", "rev-vdW-DF2 states of a free atom in the DFT code (1 atoms): 17 s on 8 vCPUs (AMD EPYC).", "rev-vdW-DF2 relaxation of a bulk metal in the DFT code (1 atoms): 7 s on 8 vCPUs (AMD EPYC)."]}